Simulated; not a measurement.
{"material": "Ia-3 La₂O₃(110) on Cmcm InI(001)", "family": "junctions of semiconductors and insulators", "design": {"substrate": "InI", "film": "La2O3 Ia-3", "fit": 1}, "method": "One abrupt interface between two stoichiometric slabs in vacuum, at 0 K, with the film strained to the substrate. Indices are on the axes of each space group's standard setting. Each crystal was relaxed beforehand in r²SCAN+rVV10 in VASP. The learned potential PET-MAD ranked its faces and endings, and with D3 chose the arrangement, and but for magnetic metals and some other magnets set the film's thinning and inner displacements and each slab's far face, which DFT holds as they are. r²SCAN+rVV10 in our DFT code (PAW, 480 eV, dipole correction) relaxed up to 6 Å on each side of the interface, and the same atoms of each slab alone, for up to three pairs of endings. The values are those of the pair with the highest work of separation less the cost of its two cuts, which is the potential's less what the bare slabs gain in DFT. Band edges are those of the unstrained bulk crystals in HSE06, plus any spin–orbit shift from r²SCAN in VASP, lined up by the atoms' potentials in each slab's middle, and followed to the interface along any field there.", "check_against_measurements": {"summary": "The valence offsets were compared with published measurements on 103 pairs, whatever face was measured, and the conduction offsets on 40, many of them derived from measured gaps. They were 0.91 and 0.93 eV off (root mean square). Half of the valence offsets were within 0.38 eV, but 19 missed by over 1 eV, and the worst by 3.9 eV. Sorted afterwards, those with a face that is said to be made neutral by a partly filled plane, or with a warning of a field, did no better than predicting no change, and those with a gap of over 6 eV were about 1.2 eV off. The work and the dipole are unchecked. About a fifth of the library was added after this comparison: most of its magnets, ordered alloys and semimetals, every crystal of over 24 atoms, and those with Pr, Nd or a noble gas.", "properties": {"valence offset": {"bar": "missed, with a mean error in a change of 0.92 eV, against a bar of 0.35 and 1.76 for predicting no change", "least_change_taken_as_resolved": "0.95 eV"}, "conduction offset": {"bar": "missed, with a mean error in a change of 0.70 eV, against a bar of 0.35 and 1.42 for predicting no change", "least_change_taken_as_resolved": "0.95 eV"}}}, "known_limit": "Our DFT code often warns that a k-mesh, which is shifted off Γ, lacks the crystal's symmetry. For 107 bulk crystals with that warning, the HSE06 gaps were within 0.1 eV of VASP's. Its effect on the slabs is untested.", "warnings": ["Only those faces of La₂O₃ that have small cells were tried, so it may have one of lower energy.", "Nothing tests how far the two crystals would react in time, or whether this interface could be grown. Other faces, endings or oxygen contents can give very different values."], "caution": "Some of these results are doubtful; see the notes after them.", "substrate": {"formula": "InI", "space_group": "Cmcm", "lattice_lengths_A": [4.852, 12.628, 4.711], "face": "(001)", "cells_in_the_ending": 1, "outer_planes_before_relaxing": "InI, InI at 2.4 Å", "on_the_relaxed_bare_face": "each element's outermost atom lies at a depth of 0.0 Å for I and 0.1 Å for In", "hse06_gap_eV": 1.42, "r2scan_rvv10_gap_without_spin_orbit_coupling_eV": 1.26, "spin_orbit_coupling_included": true, "bare_ionisation_energy_eV": 4.96, "bare_electron_affinity_eV": 3.55}, "film": {"formula": "La2O3", "space_group": "Ia-3", "lattice_lengths_A": [11.335, 11.335, 11.335], "face": "(110)", "cells_in_the_ending": 1, "outer_planes_before_relaxing": "LaO₃, La₃O₃ at 0.4 Å, La₃O₄ at 2.2 Å, LaO₂ at 2.5 Å", "on_the_relaxed_bare_face": "each element's outermost atom lies at a depth of 0.0 Å for O and 0.1 Å for La", "note": "The lattice lengths are the unstrained crystal's, and the bare levels the strained film's.", "hse06_gap_eV": 4.91, "r2scan_rvv10_gap_without_spin_orbit_coupling_eV": 3.78, "spin_orbit_coupling_included": true, "bare_ionisation_energy_eV": 5.21, "bare_electron_affinity_eV": 0.3}, "fit": "2 cells of La₂O₃(110) on 6 of InI(001), with [1-11] along [100], in 183.8 Å² and 320 atoms; the film is strained by +3.4% and −2.2% in the plane and −0.3% along its normal", "values": {"valence_offset_eV": -2.37, "conduction_offset_eV": 1.13, "work_of_separation_J_per_m2": 0.74, "shortest_distance_across_A": 2.14, "interface_dipole_eV": -2.12, "alignment": "straddling (type I), with the lower conduction edge in InI and the higher valence edge in InI"}, "standard_errors": {}, "definitions": {"valence_offset_eV": "The film's valence edge less the substrate's.", "conduction_offset_eV": "The film's conduction edge less the substrate's.", "work_of_separation_J_per_m2": "The energy to part the interface into two relaxed slabs, with the film still strained.", "shortest_distance_across_A": "The shortest distance between an atom of the substrate and one of the film.", "interface_dipole_eV": "How far joining raises the film's levels against the substrate's, from where a common vacuum level puts them."}, "search": ["the learned potential PET-MAD, with D3's dispersion, relaxed 32 placings of 2 pairs of endings, and has a work of separation of 0.72 J/m² for this one", "InI ends, before relaxing and in one cell of its face, in InI, InI at 2.4 Å", "La₂O₃ ends, before relaxing and in one cell of its face, in LaO₃, La₃O₃ at 0.4 Å, La₃O₄ at 2.2 Å, LaO₂ at 2.5 Å"], "other_endings": ["in the same DFT with La₂O₃ ending in La₃O₄, LaO₂ at 0.4 Å, LaO₃ at 2.0 Å, La₃O₃ at 2.4 Å, which ranks 0.09 J/m² behind: valence offset −2.07 eV, conduction offset +1.43 eV, dipole −1.97 eV and work of separation 0.65 J/m², with a bare ionisation energy of 5.06 eV for La₂O₃ and O–In nearest across (its joined cell's furthest atom, of In, moved 2.33 Å; less sure, for a rearranged joined cell)"], "bonding": "shortest distance across 2.14 Å (O–In, the film's atom first); contacts within 1.17 times their covalent radii and 0.7 Å of both atoms' shortest: O–In 3.3 per nm² at 2.14–2.37 Å, La–I 4.9 per nm² at 3.32–4.05 Å, La–In 1.1 per nm² at 3.68–3.86 Å", "structure": {"cell_A": [[-9.704, 0.0, 0.0], [-2.426, -18.943, 0.0], [0.0, 0.0, 56.0]], "symbols": "In I In I In I In I In I In I In I In I In I In I In I In I In I In I In I In I In I In I In I In I In I In I In I In I In I In I In I In I In I In I In I In I In I In I In I In I In I In I In I In I In I In I In I In I In I In I In I In I In I In I In I In I In I In I In I In I In I In I In I In I La O O O La La O O O La O La O O La La O O La O La O O O La La O O O La O La O O La La O O La O La O O O La La O O O La O La O O La La O O La O La O O O La La O O O La O La O O La La O O La O La O O O La La O O O La O La O O La La O O La O La O O O La La O O O La O La O O La La O O La O La O O O La La O O O La O La O O La La O O La O La O O O La La O O O La O La O O La La O O La O La O O O La La O O O La O La O O La La O O La O La O O O La La O O O La O La O O La La O O La O", "substrate_atoms": 120, "positions_from_the_learned_potential_A": [[-7.29, -7.82, 7.06], [-7.28, -11.0, 6.95], [-4.84, -11.45, 9.2], [-4.86, -8.25, 9.3], [-7.28, -7.57, 11.69], [-7.28, -10.78, 11.69], [-4.85, -11.37, 14.05], [-4.85, -8.16, 14.05], [-7.28, -7.57, 16.4], [-7.28, -10.78, 16.4], [-4.85, -11.37, 18.76], [-4.85, -8.16, 18.76], [-7.28, -7.57, 21.11], [-7.28, -10.78, 21.11], [-4.85, -11.37, 23.47], [-4.85, -8.16, 23.47], [-7.33, -7.58, 25.81], [-7.27, -10.84, 25.86], [-3.58, -12.58, 29.37], [-4.81, -8.31, 27.98], [-4.86, -1.51, 7.06], [-4.86, -4.69, 6.95], [-2.41, -5.14, 9.2], [-2.43, -1.93, 9.3], [-4.85, -1.26, 11.69], [-4.85, -4.47, 11.69], [-2.43, -5.06, 14.05], [-2.43, -1.85, 14.05], [-4.85, -1.26, 16.4], [-4.85, -4.47, 16.4], [-2.43, -5.06, 18.76], [-2.43, -1.85, 18.76], [-4.85, -1.26, 21.11], [-4.85, -4.47, 21.11], [-2.43, -5.06, 23.47], [-2.43, -1.85, 23.47], [-4.85, -1.48, 25.74], [-4.89, -4.54, 25.8], [-3.02, -5.32, 29.35], [-2.41, -1.73, 28.17], [-4.86, -14.14, 7.06], [-4.86, -17.31, 6.95], [-2.41, -17.77, 9.2], [-2.43, -14.56, 9.3], [-4.85, -13.89, 11.69], [-4.85, -17.1, 11.69], [-2.43, -17.68, 14.05], [-2.43, -14.48, 14.05], [-4.85, -13.89, 16.4], [-4.85, -17.1, 16.4], [-2.43, -17.68, 18.76], [-2.43, -14.48, 18.76], [-4.85, -13.89, 21.11], [-4.85, -17.1, 21.11], [-2.43, -17.68, 23.47], [-2.43, -14.48, 23.47], [-4.73, -13.27, 26.24], [-4.9, -17.07, 25.81], [-2.63, -18.23, 27.74], [-10.9, -14.12, 28.67], [-2.43, -7.82, 7.06], [-2.43, -11.0, 6.95], [-9.69, -11.45, 9.2], [-9.71, -8.25, 9.3], [-2.43, -7.57, 11.69], [-2.43, -10.78, 11.69], [-9.7, -11.37, 14.05], [-9.7, -8.16, 14.05], [-2.43, -7.57, 16.4], [-2.43, -10.78, 16.4], [-9.7, -11.37, 18.76], [-9.7, -8.16, 18.76], [-2.43, -7.57, 21.11], [-2.43, -10.78, 21.11], [-9.7, -11.37, 23.47], [-9.7, -8.16, 23.47], [-2.4, -7.58, 25.78], [-2.25, -10.78, 25.92], [-6.44, -10.57, 29.38], [-8.96, -7.56, 29.22], [-9.71, -1.51, 7.06], [-9.71, -4.69, 6.95], [-7.26, -5.14, 9.2], [-7.28, -1.93, 9.3], [-9.7, -1.26, 11.69], [-9.7, -4.47, 11.69], [-7.28, -5.06, 14.05], [-7.28, -1.85, 14.05], [-9.7, -1.26, 16.4], [-9.7, -4.47, 16.4], [-7.28, -5.06, 18.76], [-7.28, -1.85, 18.76], [-9.7, -1.26, 21.11], [-9.7, -4.47, 21.11], [-7.28, -5.06, 23.47], [-7.28, -1.85, 23.47], [-9.71, -1.52, 25.56], [-9.77, -4.5, 25.84], [-5.82, -3.79, 29.61], [-7.81, -1.99, 28.31], [-9.71, -14.14, 7.06], [-9.71, -17.31, 6.95], [-7.26, -17.77, 9.2], [-7.28, -14.56, 9.3], [-9.7, -13.89, 11.69], [-9.7, -17.1, 11.69], [-7.28, -17.68, 14.05], [-7.28, -14.48, 14.05], [-9.7, -13.89, 16.4], [-9.7, -17.1, 16.4], [-7.28, -17.68, 18.76], [-7.28, -14.48, 18.76], [-9.7, -13.89, 21.11], [-9.7, -17.1, 21.11], [-7.28, -17.68, 23.47], [-7.28, -14.48, 23.47], [-9.58, -13.73, 25.68], [-9.72, -17.14, 25.82], [-7.23, -17.85, 27.83], [-7.09, -14.67, 28.08], [-9.34, -8.04, 49.05], [-10.57, -12.94, 48.92], [-3.65, -10.02, 49.03], [-8.44, -10.25, 48.9], [-6.08, -9.98, 48.85], [-3.04, -5.19, 48.82], [-5.57, -12.19, 48.54], [-7.2, -7.63, 48.72], [-0.84, -6.0, 48.72], [-3.15, -12.3, 48.67], [-3.88, -6.67, 47.34], [-9.59, -11.33, 47.25], [-10.31, -8.85, 47.16], [-7.28, -4.6, 47.08], [-9.67, -4.38, 47.03], [-3.05, -9.02, 47.02], [-8.49, -13.55, 46.9], [-5.46, -9.22, 46.76], [-6.24, -6.78, 46.78], [-2.3, -11.35, 46.72], [-2.98, -5.7, 45.15], [-5.38, -12.34, 45.12], [-8.74, -10.52, 45.13], [-10.23, -5.75, 44.99], [-9.72, -8.15, 44.95], [-3.05, -12.91, 44.99], [-7.39, -7.76, 44.92], [-2.51, -8.05, 44.83], [-5.34, -5.49, 44.84], [-6.4, -10.12, 44.77], [-2.12, -11.52, 43.29], [-6.27, -13.62, 43.23], [-2.67, -4.36, 43.21], [-5.23, -8.88, 43.06], [-9.42, -11.43, 43.0], [-6.39, -6.69, 43.0], [-7.55, -4.51, 42.93], [-10.1, -9.04, 42.78], [-2.86, -9.25, 42.77], [-7.01, -11.34, 42.7], [-2.73, -12.76, 41.22], [-7.42, -7.9, 41.14], [-10.26, -5.33, 41.15], [-5.4, -5.62, 41.06], [-3.05, -5.26, 41.01], [-6.1, -9.95, 40.99], [-2.55, -7.67, 40.95], [-10.11, -12.36, 40.88], [-3.76, -10.54, 40.84], [-9.78, -7.71, 40.79], [-6.9, -11.47, 39.29], [-6.57, -6.56, 39.21], [-3.67, -13.59, 39.19], [-10.35, -9.39, 39.13], [-3.05, -9.07, 39.0], [-9.72, -4.33, 39.0], [-5.47, -8.75, 38.88], [-2.43, -4.54, 38.82], [-9.24, -11.57, 38.8], [-8.91, -6.67, 38.72], [-6.03, -10.43, 37.22], [-2.35, -7.59, 37.16], [-5.7, -5.76, 37.13], [-3.55, -10.46, 37.05], [-3.06, -12.88, 36.99], [-9.71, -8.18, 37.02], [-10.41, -12.5, 36.94], [-5.55, -12.81, 36.86], [-8.39, -10.24, 36.87], [-3.37, -5.37, 36.78], [-8.81, -6.75, 35.31], [-3.23, -8.88, 35.22], [-5.71, -9.06, 35.28], [-8.3, -13.61, 35.06], [-6.39, -6.71, 35.04], [-9.46, -11.42, 35.01], [-10.58, -9.24, 35.0], [-3.46, -13.8, 34.81], [-9.52, -4.52, 34.79], [-3.98, -6.6, 34.72], [-9.44, -8.04, 33.21], [-10.55, -12.55, 33.13], [-3.69, -10.07, 33.17], [-8.49, -10.33, 33.09], [-6.15, -10.06, 33.14], [-3.04, -5.19, 32.98], [-5.63, -12.47, 33.02], [-7.04, -7.62, 32.91], [-10.32, -5.74, 32.76], [-3.19, -12.48, 32.82], [-3.96, -6.69, 31.34], [-9.74, -11.3, 31.27], [-10.73, -9.12, 31.72], [-7.19, -4.68, 31.2], [-6.24, -13.85, 31.15], [-3.13, -9.09, 31.05], [-8.34, -13.14, 31.38], [-5.59, -9.3, 31.03], [-6.2, -6.95, 30.92], [-2.43, -11.38, 30.74], [-5.7, -17.51, 49.05], [-4.51, -3.46, 48.92], [-7.29, -0.55, 49.03], [-2.38, -0.78, 48.9], [-9.72, -0.51, 48.85], [-9.11, -14.66, 48.82], [-9.21, -2.72, 48.54], [-3.56, -17.11, 48.72], [-6.9, -15.47, 48.72], [-6.79, -2.82, 48.67], [-9.94, -16.14, 47.34], [-3.53, -1.85, 47.25], [-6.67, -18.32, 47.16], [-3.64, -14.07, 47.08], [-6.03, -13.86, 47.03], [-9.11, -18.49, 47.02], [-2.42, -4.08, 46.9], [-11.53, -18.69, 46.76], [-2.6, -16.25, 46.78], [-5.94, -1.87, 46.72], [-9.05, -15.17, 45.15], [-9.02, -2.86, 45.12], [-2.68, -1.05, 45.13], [-6.59, -15.22, 44.99], [-6.08, -17.62, 44.95], [-6.69, -3.44, 44.99], [-3.75, -17.23, 44.92], [-8.58, -17.52, 44.83], [-11.41, -14.96, 44.84], [-0.34, -0.65, 44.77], [-5.76, -2.05, 43.29], [-9.91, -4.15, 43.23], [-8.73, -13.83, 43.21], [-11.29, -18.35, 43.06], [-3.36, -1.96, 43.0], [-2.75, -16.17, 43.0], [-3.91, -13.98, 42.93], [-6.46, -18.51, 42.78], [-8.93, -18.72, 42.77], [-0.95, -1.87, 42.7], [-6.37, -3.29, 41.22], [-3.78, -17.37, 41.14], [-6.62, -14.8, 41.15], [-11.46, -15.09, 41.06], [-9.11, -14.73, 41.01], [-9.74, -0.48, 40.99], [-8.61, -17.14, 40.95], [-4.04, -2.89, 40.88], [-7.4, -1.07, 40.84], [-6.14, -17.18, 40.79], [-0.83, -2.0, 39.29], [-2.93, -16.03, 39.21], [-7.31, -4.12, 39.19], [-6.71, -18.86, 39.13], [-9.12, -18.54, 39.0], [-6.08, -13.8, 39.0], [-11.53, -18.22, 38.88], [-8.5, -14.01, 38.82], [-3.17, -2.1, 38.8], [-5.27, -16.14, 38.72], [-9.67, -0.96, 37.22], [-8.41, -17.06, 37.16], [-2.06, -15.23, 37.13], [-7.19, -0.99, 37.05], [-6.69, -3.4, 36.99], [-6.07, -17.65, 37.02], [-4.35, -3.03, 36.94], [-9.19, -3.34, 36.86], [-2.33, -0.76, 36.87], [-9.44, -14.84, 36.78], [-5.17, -16.26, 35.33], [-9.31, -18.33, 35.23], [-11.76, -18.57, 35.23], [-2.17, -4.16, 35.08], [-2.76, -16.18, 35.03], [-3.35, -1.95, 35.04], [-6.95, -18.74, 34.97], [-7.07, -4.31, 34.82], [-5.94, -14.02, 34.84], [-10.07, -16.07, 34.77], [-5.81, -17.51, 33.23], [-4.33, -3.14, 33.17], [-7.22, -0.6, 33.13], [-2.34, -0.86, 33.15], [-9.72, -0.52, 33.01], [-9.2, -14.66, 32.96], [-9.19, -3.01, 32.84], [-3.43, -17.06, 32.88], [-6.82, -15.29, 32.86], [-6.7, -2.98, 32.86], [-10.01, -16.37, 31.55], [-3.48, -1.76, 31.3], [-6.83, -18.47, 31.42], [-3.79, -14.09, 31.15], [-9.66, -4.39, 31.04], [-9.13, -18.63, 31.03], [-2.23, -3.88, 31.12], [-11.57, -18.64, 30.98], [-2.44, -16.41, 30.91], [-5.75, -2.01, 30.9]], "relaxed_positions_A": [[-7.29, -7.82, 7.06], [-7.28, -11.0, 6.95], [-4.84, -11.45, 9.2], [-4.86, -8.25, 9.3], [-7.28, -7.57, 11.69], [-7.28, -10.78, 11.69], [-4.85, -11.37, 14.05], [-4.85, -8.16, 14.05], [-7.28, -7.57, 16.4], [-7.28, -10.78, 16.4], [-4.85, -11.37, 18.76], [-4.85, -8.16, 18.76], [-7.28, -7.57, 21.11], [-7.28, -10.78, 21.11], [-4.85, -11.37, 23.47], [-4.85, -8.16, 23.47], [-7.32, -7.6, 25.81], [-7.28, -10.87, 25.91], [-3.57, -12.6, 29.39], [-4.81, -8.33, 27.96], [-4.86, -1.51, 7.06], [-4.86, -4.69, 6.95], [-2.41, -5.14, 9.2], [-2.43, -1.93, 9.3], [-4.85, -1.26, 11.69], [-4.85, -4.47, 11.69], [-2.43, -5.06, 14.05], [-2.43, -1.85, 14.05], [-4.85, -1.26, 16.4], [-4.85, -4.47, 16.4], [-2.43, -5.06, 18.76], [-2.43, -1.85, 18.76], [-4.85, -1.26, 21.11], [-4.85, -4.47, 21.11], [-2.43, -5.06, 23.47], [-2.43, -1.85, 23.47], [-4.85, -1.5, 25.74], [-4.88, -4.52, 25.8], [-3.07, -5.31, 29.38], [-2.4, -1.77, 28.16], [-4.86, -14.14, 7.06], [-4.86, -17.31, 6.95], [-2.41, -17.77, 9.2], [-2.43, -14.56, 9.3], [-4.85, -13.89, 11.69], [-4.85, -17.1, 11.69], [-2.43, -17.68, 14.05], [-2.43, -14.48, 14.05], [-4.85, -13.89, 16.4], [-4.85, -17.1, 16.4], [-2.43, -17.68, 18.76], [-2.43, -14.48, 18.76], [-4.85, -13.89, 21.11], [-4.85, -17.1, 21.11], [-2.43, -17.68, 23.47], [-2.43, -14.48, 23.47], [-4.7, -13.19, 26.31], [-4.9, -17.12, 25.77], [-2.63, -18.32, 27.8], [-10.91, -14.16, 28.66], [-2.43, -7.82, 7.06], [-2.43, -11.0, 6.95], [-9.69, -11.45, 9.2], [-9.71, -8.25, 9.3], [-2.43, -7.57, 11.69], [-2.43, -10.78, 11.69], [-9.7, -11.37, 14.05], [-9.7, -8.16, 14.05], [-2.43, -7.57, 16.4], [-2.43, -10.78, 16.4], [-9.7, -11.37, 18.76], [-9.7, -8.16, 18.76], [-2.43, -7.57, 21.11], [-2.43, -10.78, 21.11], [-9.7, -11.37, 23.47], [-9.7, -8.16, 23.47], [-2.41, -7.56, 25.78], [-2.22, -10.74, 25.94], [-6.41, -10.57, 29.38], [-9.01, -7.33, 29.18], [-9.71, -1.51, 7.06], [-9.71, -4.69, 6.95], [-7.26, -5.14, 9.2], [-7.28, -1.93, 9.3], [-9.7, -1.26, 11.69], [-9.7, -4.47, 11.69], [-7.28, -5.06, 14.05], [-7.28, -1.85, 14.05], [-9.7, -1.26, 16.4], [-9.7, -4.47, 16.4], [-7.28, -5.06, 18.76], [-7.28, -1.85, 18.76], [-9.7, -1.26, 21.11], [-9.7, -4.47, 21.11], [-7.28, -5.06, 23.47], [-7.28, -1.85, 23.47], [-9.71, -1.51, 25.54], [-9.76, -4.48, 25.76], [-5.87, -3.76, 29.62], [-7.85, -2.0, 28.3], [-9.71, -14.14, 7.06], [-9.71, -17.31, 6.95], [-7.26, -17.77, 9.2], [-7.28, -14.56, 9.3], [-9.7, -13.89, 11.69], [-9.7, -17.1, 11.69], [-7.28, -17.68, 14.05], [-7.28, -14.48, 14.05], [-9.7, -13.89, 16.4], [-9.7, -17.1, 16.4], [-7.28, -17.68, 18.76], [-7.28, -14.48, 18.76], [-9.7, -13.89, 21.11], [-9.7, -17.1, 21.11], [-7.28, -17.68, 23.47], [-7.28, -14.48, 23.47], [-9.58, -13.75, 25.68], [-9.72, -17.14, 25.82], [-7.22, -17.88, 27.76], [-7.06, -14.7, 28.06], [-9.35, -8.04, 49.1], [-10.59, -12.93, 48.96], [-3.66, -10.02, 49.08], [-8.46, -10.24, 48.94], [-6.1, -9.98, 48.9], [-3.06, -5.19, 48.87], [-5.59, -12.19, 48.59], [-7.22, -7.63, 48.77], [-0.85, -6.0, 48.76], [-3.16, -12.29, 48.72], [-3.9, -6.67, 47.39], [-9.61, -11.32, 47.3], [-10.33, -8.84, 47.21], [-7.3, -4.6, 47.13], [-9.69, -4.38, 47.07], [-3.06, -9.02, 47.07], [-8.5, -13.55, 46.95], [-5.48, -9.22, 46.81], [-6.25, -6.78, 46.82], [-2.32, -11.34, 46.76], [-3.0, -5.7, 45.19], [-5.39, -12.33, 45.16], [-8.76, -10.52, 45.17], [-10.24, -5.74, 45.04], [-9.74, -8.15, 45.0], [-3.06, -12.91, 45.03], [-7.4, -7.76, 44.96], [-2.53, -8.04, 44.88], [-5.36, -5.48, 44.88], [-6.42, -10.12, 44.82], [-2.14, -11.52, 43.34], [-6.29, -13.62, 43.27], [-2.69, -4.36, 43.26], [-5.24, -8.88, 43.11], [-9.44, -11.43, 43.04], [-6.4, -6.69, 43.04], [-7.56, -4.51, 42.98], [-10.12, -9.04, 42.83], [-2.88, -9.25, 42.81], [-7.03, -11.34, 42.75], [-2.75, -12.76, 41.27], [-7.43, -7.89, 41.18], [-10.28, -5.32, 41.2], [-5.41, -5.62, 41.11], [-3.06, -5.26, 41.06], [-6.12, -9.95, 41.03], [-2.57, -7.67, 41.0], [-10.12, -12.36, 40.92], [-3.77, -10.54, 40.89], [-9.79, -7.7, 40.83], [-6.91, -11.46, 39.34], [-6.59, -6.55, 39.26], [-3.69, -13.59, 39.23], [-10.36, -9.39, 39.17], [-3.07, -9.07, 39.05], [-9.74, -4.33, 39.05], [-5.48, -8.74, 38.92], [-2.45, -4.54, 38.87], [-9.25, -11.57, 38.84], [-8.93, -6.66, 38.76], [-6.05, -10.43, 37.27], [-2.36, -7.59, 37.21], [-5.72, -5.76, 37.18], [-3.57, -10.46, 37.1], [-3.07, -12.87, 37.04], [-9.72, -8.18, 37.07], [-10.43, -12.5, 36.99], [-5.56, -12.81, 36.9], [-8.41, -10.23, 36.91], [-3.39, -5.36, 36.83], [-8.82, -6.75, 35.34], [-3.25, -8.87, 35.27], [-5.73, -9.07, 35.3], [-8.3, -13.6, 35.11], [-6.4, -6.7, 35.06], [-9.47, -11.42, 35.05], [-10.6, -9.23, 35.03], [-3.46, -13.78, 34.84], [-9.53, -4.51, 34.82], [-3.99, -6.6, 34.75], [-9.44, -8.05, 33.24], [-10.55, -12.55, 33.14], [-3.68, -10.05, 33.17], [-8.49, -10.34, 33.13], [-6.15, -10.04, 33.13], [-3.05, -5.18, 33.01], [-5.62, -12.45, 33.01], [-7.05, -7.61, 32.91], [-10.37, -5.75, 32.8], [-3.19, -12.44, 32.84], [-3.95, -6.67, 31.32], [-9.74, -11.31, 31.28], [-10.69, -9.12, 31.68], [-7.2, -4.66, 31.22], [-6.24, -13.85, 31.16], [-3.11, -9.07, 31.05], [-8.33, -13.14, 31.4], [-5.59, -9.28, 31.0], [-6.21, -6.93, 30.91], [-2.43, -11.37, 30.73], [-5.71, -17.51, 49.1], [-4.52, -3.46, 48.96], [-7.3, -0.55, 49.08], [-2.39, -0.77, 48.94], [-9.74, -0.5, 48.9], [-9.12, -14.66, 48.87], [-9.23, -2.72, 48.59], [-3.58, -17.1, 48.77], [-6.92, -15.47, 48.76], [-6.8, -2.82, 48.72], [-9.96, -16.14, 47.39], [-3.54, -1.85, 47.3], [-6.69, -18.32, 47.21], [-3.66, -14.07, 47.13], [-6.05, -13.85, 47.07], [-9.13, -18.49, 47.07], [-2.44, -4.08, 46.95], [-11.55, -18.69, 46.81], [-2.61, -16.25, 46.82], [-5.95, -1.87, 46.76], [-9.06, -15.17, 45.19], [-9.03, -2.86, 45.16], [-2.69, -1.05, 45.17], [-6.6, -15.22, 45.04], [-6.1, -17.62, 45.0], [-6.7, -3.43, 45.03], [-3.76, -17.23, 44.96], [-8.59, -17.52, 44.88], [-11.42, -14.96, 44.88], [-0.35, -0.65, 44.82], [-5.78, -2.05, 43.34], [-9.93, -4.14, 43.27], [-8.75, -13.83, 43.26], [-11.31, -18.35, 43.11], [-3.37, -1.96, 43.04], [-2.76, -16.16, 43.04], [-3.92, -13.98, 42.98], [-6.48, -18.51, 42.83], [-8.94, -18.72, 42.81], [-0.96, -1.87, 42.75], [-6.38, -3.29, 41.27], [-3.79, -17.36, 41.18], [-6.64, -14.8, 41.2], [-11.48, -15.09, 41.11], [-9.13, -14.73, 41.06], [-9.76, -0.47, 41.03], [-8.63, -17.14, 41.0], [-4.06, -2.89, 40.92], [-7.41, -1.07, 40.89], [-6.16, -17.17, 40.83], [-0.85, -1.99, 39.34], [-2.95, -16.03, 39.26], [-7.33, -4.12, 39.23], [-6.72, -18.86, 39.17], [-9.13, -18.54, 39.05], [-6.1, -13.8, 39.05], [-11.55, -18.21, 38.92], [-8.51, -14.01, 38.87], [-3.19, -2.1, 38.84], [-5.29, -16.14, 38.76], [-9.68, -0.95, 37.27], [-8.43, -17.06, 37.21], [-2.08, -15.23, 37.18], [-7.21, -0.99, 37.1], [-6.71, -3.4, 37.04], [-6.08, -17.65, 37.07], [-4.37, -3.03, 36.99], [-9.2, -3.34, 36.9], [-2.34, -0.76, 36.91], [-9.45, -14.84, 36.83], [-5.18, -16.25, 35.36], [-9.33, -18.33, 35.27], [-11.78, -18.57, 35.25], [-2.19, -4.16, 35.1], [-2.77, -16.17, 35.06], [-3.35, -1.95, 35.07], [-6.96, -18.74, 35.01], [-7.08, -4.29, 34.84], [-5.94, -14.0, 34.86], [-10.08, -16.07, 34.81], [-5.81, -17.51, 33.26], [-4.34, -3.13, 33.17], [-7.25, -0.58, 33.13], [-2.36, -0.86, 33.16], [-9.72, -0.49, 33.01], [-9.19, -14.65, 33.01], [-9.2, -2.99, 32.87], [-3.44, -17.05, 32.89], [-6.83, -15.28, 32.88], [-6.72, -2.95, 32.88], [-10.03, -16.36, 31.59], [-3.52, -1.76, 31.32], [-6.86, -18.47, 31.46], [-3.79, -14.08, 31.13], [-9.68, -4.4, 31.08], [-9.15, -18.6, 31.02], [-2.26, -3.9, 31.1], [-11.59, -18.62, 30.93], [-2.44, -16.38, 30.93], [-5.8, -1.99, 30.89]], "largest_force_eV_per_A": 0.026}, "notes_on_the_results": {"warnings": ["The joined cell has rearranged, moving an atom of In in InI by 3.6 Å, and another search could end elsewhere.", "The crystals have begun to react or mix, and the values include that. These atoms have lost at least half of their shortest bonds to their own crystal, and are bonded to the other: 1 I of InI (from In to La)."]}, "run_times": ["structure search with the learned potential PET-MAD and D3 (320 atoms): 1,404 s on 16 vCPUs (AMD EPYC).", "r²SCAN+rVV10 potentials and edges of a bulk crystal in our DFT code, 2 runs (4 to 40 atoms): 4 to 14 s each on 16 vCPUs (AMD EPYC).", "HSE06 band edges of a bulk crystal in our DFT code (4 atoms): 8 s on 16 vCPUs (AMD EPYC).", "HSE06 band edges of a bulk crystal in our DFT code (40 atoms): 18 s on 60 vCPUs (AMD EPYC).", "r²SCAN+rVV10 relaxation of a slab in our DFT code, 2 runs (320 atoms): 2,553 to 3,128 s each on 60 vCPUs (Intel Xeon).", "r²SCAN+rVV10 single point of a slab in our DFT code, 2 runs (320 atoms): 589 to 985 s each on 60 vCPUs (AMD EPYC, Intel Xeon).", "r²SCAN+rVV10 relaxation of a slab in our DFT code, 3 runs (120 to 200 atoms): 280 to 897 s each on 16 vCPUs (AMD EPYC).", "r²SCAN+rVV10 single point of a slab in our DFT code, 3 runs (120 to 200 atoms): 157 to 283 s each on 16 vCPUs (AMD EPYC)."]}